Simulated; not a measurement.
{"formula": "Hf3Rh2Si3", "space_group": "Cmcm", "property": "plasma frequency and Fermi velocity", "method": {"name": "r²SCAN", "program": "The DFT code and BoltzTraP2 26.3.1", "known_error": "In our tests on 28 metals, its plasma frequencies missed the measured ones by 13% in the median and were mostly too high, most of all in the magnets Fe and FeSn, at 1.7 and 2.6 times the measured."}, "notes": ["BoltzTraP2 interpolated the bands from 2615 irreducible k-points. The sums over the Fermi surface are at 300 K, without spin–orbit coupling. The plasma frequency is Drude's, unscreened. All electrons are taken to have one mean free path λ, which isn't calculated. Correlations that make electrons heavier are left out."], "structure": {"cell": {"a": 3.89, "b": 10.271, "c": 12.905}, "sites": [["Hf", "4c", 0, 0.1386, 0.25], ["Hf", "8f", 0, 0.4295, 0.1188], ["Rh", "8f", 0, 0.2783, 0.583], ["Si", "4c", 0, 0.842, 0.25], ["Si", "8f", 0, 0.1022, 0.042]], "relaxed_in": "r²SCAN", "starting_structure": "a guess, made by putting other elements into another crystal's structure, and relaxing or resizing it with learned potentials"}, "values": {"plasma_frequency_eV": 3.19, "rms_fermi_velocity_1e5_m_per_s": 3.36, "resistivity_times_mean_free_path_1e-16_ohm_m2": 18.2, "lowest_plasma_frequency_eV": 3.1, "highest_plasma_frequency_eV": 3.29, "resistivity_times_mean_free_path_along_best_axis_1e-16_ohm_m2": 16.4, "resistivity_times_mean_free_path_along_worst_axis_1e-16_ohm_m2": 20.8}, "ground_state": {"method": "r²SCAN", "program": "dft", "energy_above_hull_meV_per_atom": 14, "magnetic_order": "none"}, "notes_on_the_results": {"notes": ["The plasma frequency is 3.29 eV along a, 3.19 along c and 3.10 along b, with a root mean square of 3.19. On their own k-mesh, these sums have 0.56 states per eV and atom at the Fermi level.", "The resistivity times λ is 16.4 × 10⁻¹⁶ Ω m² along a, 18.0 along c and 20.8 along b, with a harmonic mean of 18.2."]}, "run_times": {"this_property": ["r²SCAN single point with band energies, 11 runs (16 atoms, 160 k-points): from 16 s (bands at 60 k-points) to 76 s (bands at 1,048 k-points) on 16 vCPUs (Intel Xeon), summing to 10 min.", "BoltzTraP2, band interpolation and Boltzmann transport, 5 runs (16 atoms, 9 bands): from 3 s (60 irreducible k-points) to 41 s (2,615 irreducible k-points) on 4 vCPUs (AMD EPYC), summing to 60 s.", "Together these used 2.8 vCPU-hours."]}}